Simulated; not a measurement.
{"material": "P-3m1 La₂O₃(0001) on P-4m2 AlInP₂(100) [zincblende (110)]", "family": "junctions of semiconductors and insulators", "design": {"substrate": "AlInP2", "film": "La2O3", "fit": 1}, "method": "One abrupt interface between two stoichiometric slabs in vacuum, at 0 K, with the film strained to the substrate. Indices are on the axes of each space group's standard setting. Each crystal was relaxed beforehand in r²SCAN+rVV10 in VASP. The learned potential PET-MAD ranked its faces and endings, and with D3 chose the arrangement, and but for magnetic metals and some other magnets set the film's thinning and inner displacements and each slab's far face, which DFT holds as they are. r²SCAN+rVV10 in our DFT code (PAW, 480 eV, dipole correction) relaxed up to 6 Å on each side of the interface, and the same atoms of each slab alone, for up to three pairs of endings. The values are those of the pair with the highest work of separation less the cost of its two cuts, which is the potential's less what the bare slabs gain in DFT. Band edges are those of the unstrained bulk crystals in HSE06, plus any spin–orbit shift from r²SCAN in VASP, lined up by the atoms' potentials in each slab's middle, and followed to the interface along any field there.", "check_against_measurements": {"summary": "The valence offsets were compared with published measurements on 103 pairs, whatever face was measured, and the conduction offsets on 40, many of them derived from measured gaps. They were 0.91 and 0.93 eV off (root mean square). Half of the valence offsets were within 0.38 eV, but 19 missed by over 1 eV, and the worst by 3.9 eV. Sorted afterwards, those with a face that is said to be made neutral by a partly filled plane, or with a warning of a field, did no better than predicting no change, and those with a gap of over 6 eV were about 1.2 eV off. The work and the dipole are unchecked. About a fifth of the library was added after this comparison: most of its magnets, ordered alloys and semimetals, every crystal of over 24 atoms, and those with Pr, Nd or a noble gas.", "properties": {"valence offset": {"bar": "missed, with a mean error in a change of 0.92 eV, against a bar of 0.35 and 1.76 for predicting no change", "least_change_taken_as_resolved": "0.95 eV"}, "conduction offset": {"bar": "missed, with a mean error in a change of 0.70 eV, against a bar of 0.35 and 1.42 for predicting no change", "least_change_taken_as_resolved": "0.95 eV"}}}, "warnings": ["Under this face, AlInP₂'s ordered cell has planes with unlike shares of In and Al, where a random alloy's are alike. So its bare levels and the values belong to this ordering and ending, and needn't be the alloy's.", "AlInP₂ is a small ordered cell, which stands for a crystal whose mixed atoms are usually disordered. Its gap and band edges may differ from a random one's by a few tenths of an eV.", "Nothing tests how far the two crystals would react in time, or whether this interface could be grown. Other faces, endings or oxygen contents can give very different values."], "caution": "Some of these results are doubtful; see the notes after them.", "substrate": {"formula": "AlInP2", "space_group": "P-4m2", "lattice_lengths_A": [4.0, 4.0, 5.688], "face": "(100)", "cells_in_the_ending": 1, "outer_planes_before_relaxing": "AlP, InP at 2.0 Å", "on_the_relaxed_bare_face": "each element's outermost atom lies at a depth of 0.0 Å for P, 0.7 Å for Al and 2.1 Å for In", "hse06_gap_eV": 2.19, "r2scan_rvv10_gap_without_spin_orbit_coupling_eV": 1.84, "spin_orbit_coupling_included": true, "bare_ionisation_energy_eV": 5.95, "bare_electron_affinity_eV": 3.77}, "film": {"formula": "La2O3", "space_group": "P-3m1", "lattice_lengths_A": [3.924, 3.924, 6.077], "face": "(0001)", "cells_in_the_ending": 1, "outer_planes_before_relaxing": "O, La at 0.7 Å, O at 2.1 Å", "on_the_relaxed_bare_face": "each element's outermost atom lies at a depth of 0.0 Å for O and 0.7 Å for La", "note": "The lattice lengths are the unstrained crystal's, and the bare levels the strained film's.", "hse06_gap_eV": 5.27, "r2scan_rvv10_gap_without_spin_orbit_coupling_eV": 4.18, "spin_orbit_coupling_included": true, "bare_ionisation_energy_eV": 6.2, "bare_electron_affinity_eV": 0.92}, "fit": "10 cells of La₂O₃(0001) on 6 of AlInP₂(100), with [1-100] along [011], in 136.5 Å² and 270 atoms; the film is strained by +2.3% and +0.0% in the plane and −1.5% along its normal", "values": {"valence_offset_eV": -2.32, "conduction_offset_eV": 0.77, "work_of_separation_J_per_m2": 1.6, "shortest_distance_across_A": 1.75, "interface_dipole_eV": -2.08, "alignment": "straddling (type I), with the lower conduction edge in AlInP₂ and the higher valence edge in AlInP₂"}, "standard_errors": {}, "definitions": {"valence_offset_eV": "The film's valence edge less the substrate's.", "conduction_offset_eV": "The film's conduction edge less the substrate's.", "work_of_separation_J_per_m2": "The energy to part the interface into two relaxed slabs, with the film still strained.", "shortest_distance_across_A": "The shortest distance between an atom of the substrate and one of the film.", "interface_dipole_eV": "How far joining raises the film's levels against the substrate's, from where a common vacuum level puts them."}, "search": ["the learned potential PET-MAD, with D3's dispersion, relaxed 32 placings of 2 pairs of endings, and has a work of separation of 1.70 J/m² for this one", "AlInP₂ ends, before relaxing and in one cell of its face, in AlP, InP at 2.0 Å", "La₂O₃ ends, before relaxing and in one cell of its face, in O, La at 0.7 Å, O at 2.1 Å", "AlInP₂'s indices are on its ordered cell's axes, and its (100) is the (110) face of its parent zincblende"], "other_endings": ["in the same DFT with AlInP₂ ending in InP, AlP at 2.0 Å, which ranks 0.74 J/m² behind: valence offset −1.75 eV, conduction offset +1.33 eV, dipole −1.33 eV and work of separation 0.87 J/m², with a bare ionisation energy of 5.78 eV for AlInP₂ and O–In nearest across (its joined cell's furthest atom, of O, moved 1.65 Å; less sure, for a rearranged joined cell)"], "bonding": "shortest distance across 1.75 Å (O–Al, the film's atom first); contacts within 1.17 times their covalent radii and 0.7 Å of both atoms' shortest: O–Al 4.4 per nm² at 1.75–1.80 Å, La–P 9.5 per nm² at 2.94–3.61 Å", "structure": {"cell_A": [[4.0, 5.688, 0.0], [-15.998, 11.376, 0.0], [0.0, 0.0, 50.4]], "symbols": "In P Al P In P Al P In P Al P In P Al P In P Al P In P Al P In P Al P In P Al P In P Al P In P Al P In P Al P In P Al P In P Al P In P Al P In P Al P In P Al P In P Al P In P Al P In P Al P In P Al P In P Al P In P Al P In P Al P In P Al P In P Al P In P Al P In P Al P In P Al P In P Al P In P Al P O La O La O O La O La O O La O La O O La O La O O La O La O O La O La O O La O La O O La O La O O La O La O O La O La O O La O La O O La O La O O La O La O O La O La O O La O La O O La O La O O La O La O O La O La O O La O La O O La O La O O La O La O O La O La O O La O La O O La O La O O La O La O O La O La O O La O La O O La O La O O La O La O O La O La O", "substrate_atoms": 120, "positions_from_the_learned_potential_A": [[-12.0, 10.95, 7.53], [-10.0, 15.31, 6.95], [-10.0, 14.2, 9.04], [-12.0, 12.9, 9.09], [-12.0, 11.36, 11.13], [-10.0, 15.48, 11.08], [-10.0, 14.22, 13.09], [-12.0, 12.93, 13.09], [-12.0, 11.38, 15.09], [-10.0, 15.51, 15.09], [-10.0, 14.22, 17.09], [-12.0, 12.93, 17.09], [-12.0, 11.38, 19.09], [-10.0, 15.51, 19.09], [-9.98, 14.27, 21.13], [-11.97, 12.96, 21.14], [-11.96, 11.55, 23.26], [-13.9, 9.9, 23.14], [-9.67, 14.18, 25.07], [-11.92, 13.17, 25.3], [-4.01, 10.95, 7.53], [-6.0, 9.63, 6.95], [-6.0, 8.51, 9.04], [-8.0, 7.22, 9.09], [-4.0, 11.36, 11.13], [-6.0, 9.79, 11.08], [-6.0, 8.53, 13.09], [-8.0, 7.24, 13.09], [-4.0, 11.38, 15.09], [-6.0, 9.83, 15.09], [-6.0, 8.53, 17.09], [-8.0, 7.24, 17.09], [-4.0, 11.38, 19.09], [-6.0, 9.83, 19.09], [-6.0, 8.49, 21.06], [-8.04, 7.25, 21.11], [-8.04, 5.73, 23.17], [-5.98, 9.77, 23.02], [-5.96, 8.35, 24.93], [-8.04, 7.19, 25.26], [-8.01, 10.95, 7.53], [-10.0, 9.63, 6.95], [-10.0, 8.51, 9.04], [-8.0, 12.9, 9.09], [-8.0, 11.36, 11.13], [-10.0, 9.79, 11.08], [-10.0, 8.53, 13.09], [-8.0, 12.93, 13.09], [-8.0, 11.38, 15.09], [-10.0, 9.83, 15.09], [-10.0, 8.53, 17.09], [-8.0, 12.93, 17.09], [-8.0, 11.38, 19.09], [-10.0, 9.83, 19.09], [-10.05, 8.54, 21.1], [-8.03, 12.91, 21.11], [-8.01, 11.25, 23.05], [-10.09, 9.83, 23.08], [-10.08, 8.44, 25.01], [-7.94, 12.59, 25.15], [-4.01, 5.27, 7.53], [-2.0, 9.63, 6.95], [-2.0, 8.51, 9.04], [-4.0, 7.22, 9.09], [-4.0, 5.67, 11.13], [-2.0, 9.79, 11.08], [-2.0, 8.53, 13.09], [-4.0, 7.24, 13.09], [-4.0, 5.69, 15.09], [-2.0, 9.83, 15.09], [-2.0, 8.53, 17.09], [-4.0, 7.24, 17.09], [-4.0, 5.69, 19.09], [-2.0, 9.83, 19.09], [-2.04, 8.47, 21.01], [-4.02, 7.17, 21.1], [-4.05, 5.56, 23.07], [-2.09, 9.82, 22.89], [-2.27, 8.51, 24.81], [-4.02, 6.96, 25.11], [-12.0, 16.64, 7.53], [1.99, 3.94, 6.95], [-14.0, 14.2, 9.04], [-0.0, 1.53, 9.09], [-12.0, 17.05, 11.13], [2.0, 4.11, 11.08], [2.0, 2.84, 13.09], [0.0, 1.55, 13.09], [0.0, 0.0, 15.09], [2.0, 4.14, 15.09], [2.0, 2.84, 17.09], [0.0, 1.55, 17.09], [0.0, 0.0, 19.09], [2.0, 4.14, 19.09], [-13.96, 14.26, 21.1], [0.06, 1.56, 21.12], [-15.88, 11.51, 23.25], [2.05, 4.34, 22.98], [2.12, 3.21, 25.01], [0.11, 1.65, 25.35], [-0.01, 5.27, 7.53], [-2.0, 3.94, 6.95], [-2.0, 2.82, 9.04], [-0.0, 7.22, 9.09], [0.0, 5.67, 11.13], [-2.0, 4.11, 11.08], [-2.0, 2.84, 13.09], [0.0, 7.24, 13.09], [0.0, 5.69, 15.09], [-2.0, 4.14, 15.09], [-2.0, 2.84, 17.09], [0.0, 7.24, 17.09], [0.0, 5.69, 19.09], [-2.0, 4.14, 19.09], [-2.0, 2.78, 21.04], [-0.03, 7.2, 21.08], [-0.11, 5.67, 23.1], [-2.04, 4.03, 23.02], [-2.19, 2.63, 24.93], [-0.26, 7.06, 25.16], [1.5, 2.41, 43.45], [-0.79, 2.58, 42.85], [0.2, 0.54, 41.34], [1.56, 2.46, 39.87], [-0.73, 2.63, 39.21], [1.56, 2.46, 37.45], [-0.72, 2.64, 36.81], [0.22, 0.56, 35.34], [1.57, 2.47, 33.88], [-0.72, 2.64, 33.24], [1.65, 2.38, 31.24], [-0.73, 2.63, 30.79], [-0.42, 0.55, 28.96], [1.65, 2.51, 28.02], [-2.44, 3.19, 26.57], [-1.7, 4.68, 43.45], [-3.99, 4.86, 42.85], [-3.0, 2.81, 41.34], [-1.64, 4.74, 39.87], [-3.93, 4.91, 39.21], [-1.64, 4.74, 37.45], [-3.92, 4.91, 36.81], [-2.98, 2.83, 35.34], [-1.63, 4.75, 33.88], [-3.92, 4.92, 33.24], [-1.6, 4.84, 31.39], [-3.87, 4.86, 30.86], [-2.53, 2.88, 29.33], [-1.6, 4.83, 27.87], [-3.74, 5.32, 28.5], [1.9, 6.39, 43.45], [-0.39, 6.56, 42.85], [0.6, 4.52, 41.34], [1.96, 6.44, 39.87], [-0.33, 6.61, 39.21], [1.96, 6.44, 37.45], [-0.32, 6.62, 36.81], [0.62, 4.54, 35.34], [1.97, 6.45, 33.88], [-0.32, 6.62, 33.24], [1.96, 6.43, 31.49], [-0.23, 6.68, 30.83], [0.52, 4.25, 29.12], [1.69, 6.62, 27.69], [-0.57, 6.84, 28.47], [-4.9, 6.96, 43.45], [-7.19, 7.13, 42.85], [-6.2, 5.09, 41.34], [-4.84, 7.01, 39.87], [-7.13, 7.18, 39.21], [-4.84, 7.01, 37.45], [-7.12, 7.19, 36.81], [-6.18, 5.11, 35.34], [-4.83, 7.02, 33.88], [-7.11, 7.19, 33.24], [-4.79, 6.95, 31.36], [-7.18, 7.3, 30.74], [-6.66, 5.81, 28.87], [-5.0, 7.21, 27.92], [-5.88, 9.16, 26.5], [-1.3, 8.66, 43.45], [-3.59, 8.84, 42.85], [-2.6, 6.8, 41.34], [-1.24, 8.72, 39.87], [-3.53, 8.89, 39.21], [-1.24, 8.72, 37.45], [-3.52, 8.89, 36.81], [-2.58, 6.81, 35.34], [-1.23, 8.73, 33.88], [-3.52, 8.9, 33.24], [-1.27, 8.73, 31.3], [-3.66, 8.95, 30.8], [-3.2, 8.58, 28.53], [-1.01, 9.02, 27.75], [-2.4, 9.71, 26.1], [-8.1, 9.23, 43.45], [-10.39, 9.41, 42.85], [-9.4, 7.36, 41.34], [-8.04, 9.29, 39.87], [-10.33, 9.46, 39.21], [-8.04, 9.29, 37.45], [-10.32, 9.46, 36.81], [-9.38, 7.38, 35.34], [-8.03, 9.3, 33.88], [-10.31, 9.47, 33.24], [-8.05, 9.39, 31.51], [-10.32, 9.49, 30.82], [-9.22, 8.25, 29.08], [-8.01, 9.64, 27.65], [-10.22, 9.39, 26.52], [-4.5, 10.94, 43.45], [-6.79, 11.11, 42.85], [-5.8, 9.07, 41.34], [-4.44, 10.99, 39.87], [-6.73, 11.16, 39.21], [-4.44, 11.0, 37.45], [-6.72, 11.17, 36.81], [-5.78, 9.09, 35.34], [-4.43, 11.0, 33.88], [-6.71, 11.18, 33.24], [-4.47, 11.03, 31.42], [-6.68, 11.08, 30.79], [-5.95, 8.88, 29.46], [-4.3, 10.69, 27.44], [-6.52, 11.37, 28.32], [-11.3, 11.51, 43.45], [-13.59, 11.68, 42.85], [-12.59, 9.64, 41.34], [-11.24, 11.56, 39.87], [-13.52, 11.73, 39.21], [-11.24, 11.56, 37.45], [-13.52, 11.74, 36.81], [-12.58, 9.66, 35.34], [-11.23, 11.57, 33.88], [-13.51, 11.74, 33.24], [-11.23, 11.67, 31.4], [-13.45, 11.62, 30.79], [-12.22, 9.49, 29.33], [-11.51, 11.15, 27.52], [-13.63, 11.75, 28.34], [-7.7, 13.21, 43.45], [-9.99, 13.39, 42.85], [-9.0, 11.35, 41.34], [-7.64, 13.27, 39.87], [-9.93, 13.44, 39.21], [-7.64, 13.27, 37.45], [-9.92, 13.44, 36.81], [-8.98, 11.37, 35.34], [-7.63, 13.28, 33.88], [-9.91, 13.45, 33.24], [-7.65, 13.2, 31.33], [-9.89, 13.47, 30.69], [-9.47, 11.7, 28.75], [-7.5, 13.37, 27.95], [-9.31, 15.13, 26.53], [-10.9, 15.49, 43.45], [2.81, 4.29, 42.85], [-12.19, 13.62, 41.34], [-10.84, 15.54, 39.87], [2.87, 4.34, 39.21], [-10.84, 15.55, 37.45], [2.88, 4.34, 36.81], [-12.18, 13.64, 35.34], [-10.83, 15.55, 33.88], [2.88, 4.35, 33.24], [-10.82, 15.54, 31.41], [2.9, 4.38, 30.79], [-12.18, 14.41, 28.93], [-11.29, 15.94, 27.42], [2.26, 4.26, 26.48]], "relaxed_positions_A": [[-12.0, 10.95, 7.53], [-10.0, 15.31, 6.95], [-10.0, 14.2, 9.04], [-12.0, 12.9, 9.09], [-12.0, 11.36, 11.13], [-10.0, 15.48, 11.08], [-10.0, 14.22, 13.09], [-12.0, 12.93, 13.09], [-12.0, 11.38, 15.09], [-10.0, 15.51, 15.09], [-10.0, 14.22, 17.09], [-12.0, 12.93, 17.09], [-12.0, 11.38, 19.09], [-10.0, 15.51, 19.09], [-9.97, 14.26, 21.12], [-11.97, 12.95, 21.13], [-11.95, 11.54, 23.24], [-13.89, 9.88, 23.12], [-9.67, 14.18, 25.06], [-11.9, 13.16, 25.28], [-4.01, 10.95, 7.53], [-6.0, 9.63, 6.95], [-6.0, 8.51, 9.04], [-8.0, 7.22, 9.09], [-4.0, 11.36, 11.13], [-6.0, 9.79, 11.08], [-6.0, 8.53, 13.09], [-8.0, 7.24, 13.09], [-4.0, 11.38, 15.09], [-6.0, 9.83, 15.09], [-6.0, 8.53, 17.09], [-8.0, 7.24, 17.09], [-4.0, 11.38, 19.09], [-6.0, 9.83, 19.09], [-5.99, 8.49, 21.06], [-8.03, 7.24, 21.12], [-8.05, 5.74, 23.16], [-5.97, 9.77, 23.03], [-6.02, 8.37, 24.92], [-8.04, 7.15, 25.3], [-8.01, 10.95, 7.53], [-10.0, 9.63, 6.95], [-10.0, 8.51, 9.04], [-8.0, 12.9, 9.09], [-8.0, 11.36, 11.13], [-10.0, 9.79, 11.08], [-10.0, 8.53, 13.09], [-8.0, 12.93, 13.09], [-8.0, 11.38, 15.09], [-10.0, 9.83, 15.09], [-10.0, 8.53, 17.09], [-8.0, 12.93, 17.09], [-8.0, 11.38, 19.09], [-10.0, 9.83, 19.09], [-10.04, 8.53, 21.09], [-8.01, 12.9, 21.11], [-8.01, 11.26, 23.05], [-10.07, 9.81, 23.09], [-10.09, 8.42, 25.02], [-7.95, 12.57, 25.17], [-4.01, 5.27, 7.53], [-2.0, 9.63, 6.95], [-2.0, 8.51, 9.04], [-4.0, 7.22, 9.09], [-4.0, 5.67, 11.13], [-2.0, 9.79, 11.08], [-2.0, 8.53, 13.09], [-4.0, 7.24, 13.09], [-4.0, 5.69, 15.09], [-2.0, 9.83, 15.09], [-2.0, 8.53, 17.09], [-4.0, 7.24, 17.09], [-4.0, 5.69, 19.09], [-2.0, 9.83, 19.09], [-2.02, 8.5, 21.02], [-3.99, 7.19, 21.1], [-3.98, 5.61, 23.08], [-2.05, 9.89, 22.91], [-2.15, 8.66, 24.86], [-3.97, 7.1, 25.1], [-12.0, 16.64, 7.53], [1.99, 3.94, 6.95], [-14.0, 14.2, 9.04], [-0.0, 1.53, 9.09], [-12.0, 17.05, 11.13], [2.0, 4.11, 11.08], [2.0, 2.84, 13.09], [0.0, 1.55, 13.09], [0.0, 0.0, 15.09], [2.0, 4.14, 15.09], [2.0, 2.84, 17.09], [0.0, 1.55, 17.09], [0.0, 0.0, 19.09], [2.0, 4.14, 19.09], [-13.96, 14.25, 21.1], [0.05, 1.55, 21.14], [-15.87, 11.46, 23.23], [2.04, 4.3, 23.02], [2.12, 3.14, 25.04], [0.15, 1.53, 25.36], [-0.01, 5.27, 7.53], [-2.0, 3.94, 6.95], [-2.0, 2.82, 9.04], [-0.0, 7.22, 9.09], [0.0, 5.67, 11.13], [-2.0, 4.11, 11.08], [-2.0, 2.84, 13.09], [0.0, 7.24, 13.09], [0.0, 5.69, 15.09], [-2.0, 4.14, 15.09], [-2.0, 2.84, 17.09], [0.0, 7.24, 17.09], [0.0, 5.69, 19.09], [-2.0, 4.14, 19.09], [-1.98, 2.81, 21.1], [-0.01, 7.23, 21.1], [-0.06, 5.7, 23.11], [-1.99, 4.05, 23.15], [-2.02, 2.6, 25.06], [-0.16, 7.18, 25.14], [1.41, 2.35, 43.46], [-0.88, 2.52, 42.86], [0.11, 0.48, 41.34], [1.47, 2.4, 39.88], [-0.82, 2.58, 39.22], [1.47, 2.41, 37.46], [-0.81, 2.58, 36.82], [0.13, 0.5, 35.35], [1.48, 2.41, 33.89], [-0.81, 2.59, 33.25], [1.53, 2.33, 31.26], [-0.89, 2.58, 30.78], [-0.42, 0.73, 28.99], [1.51, 2.53, 28.09], [-2.22, 3.21, 26.71], [-1.79, 4.62, 43.46], [-4.08, 4.8, 42.86], [-3.09, 2.76, 41.34], [-1.73, 4.68, 39.88], [-4.02, 4.85, 39.22], [-1.73, 4.68, 37.46], [-4.01, 4.86, 36.82], [-3.07, 2.78, 35.35], [-1.72, 4.69, 33.89], [-4.01, 4.86, 33.25], [-1.72, 4.73, 31.44], [-3.94, 4.78, 30.81], [-2.97, 2.61, 29.61], [-2.07, 5.45, 26.93], [-3.83, 5.29, 28.39], [1.81, 6.33, 43.46], [-0.48, 6.5, 42.86], [0.51, 4.46, 41.34], [1.87, 6.38, 39.88], [-0.42, 6.56, 39.22], [1.87, 6.39, 37.46], [-0.41, 6.56, 36.82], [0.53, 4.48, 35.35], [1.88, 6.4, 33.89], [-0.41, 6.57, 33.25], [1.91, 6.39, 31.55], [-0.29, 6.56, 30.77], [0.92, 4.5, 29.28], [1.59, 6.48, 27.79], [-0.78, 6.63, 28.36], [-4.99, 6.9, 43.46], [-7.28, 7.07, 42.86], [-6.29, 5.03, 41.34], [-4.93, 6.95, 39.88], [-7.22, 7.13, 39.22], [-4.93, 6.96, 37.46], [-7.21, 7.13, 36.82], [-6.27, 5.05, 35.35], [-4.92, 6.96, 33.89], [-7.21, 7.14, 33.25], [-4.89, 6.91, 31.37], [-7.28, 7.21, 30.78], [-6.7, 5.53, 29.02], [-5.25, 7.11, 27.9], [-5.96, 9.15, 26.51], [-1.39, 8.61, 43.46], [-3.68, 8.78, 42.86], [-2.69, 6.74, 41.34], [-1.33, 8.66, 39.88], [-3.62, 8.83, 39.22], [-1.33, 8.66, 37.46], [-3.61, 8.84, 36.82], [-2.67, 6.76, 35.35], [-1.32, 8.67, 33.89], [-3.61, 8.84, 33.25], [-1.41, 8.67, 31.26], [-3.74, 8.89, 30.78], [-3.38, 8.4, 28.47], [-1.1, 8.96, 27.96], [-2.28, 9.79, 26.2], [-8.19, 9.18, 43.46], [-10.48, 9.35, 42.86], [-9.49, 7.31, 41.34], [-8.13, 9.23, 39.88], [-10.42, 9.4, 39.22], [-8.13, 9.23, 37.46], [-10.41, 9.41, 36.82], [-9.47, 7.33, 35.35], [-8.12, 9.24, 33.89], [-10.41, 9.41, 33.25], [-8.14, 9.32, 31.54], [-10.41, 9.47, 30.82], [-9.31, 8.19, 29.1], [-8.09, 9.64, 27.69], [-10.26, 9.36, 26.54], [-4.59, 10.88, 43.46], [-6.88, 11.06, 42.86], [-5.89, 9.01, 41.34], [-4.53, 10.94, 39.88], [-6.82, 11.11, 39.22], [-4.53, 10.94, 37.46], [-6.81, 11.11, 36.82], [-5.87, 9.03, 35.35], [-4.52, 10.95, 33.89], [-6.81, 11.12, 33.25], [-4.59, 10.96, 31.45], [-6.79, 11.03, 30.79], [-6.11, 8.8, 29.43], [-4.37, 10.59, 27.45], [-6.52, 11.34, 28.33], [-11.39, 11.45, 43.46], [-13.68, 11.62, 42.86], [-12.69, 9.58, 41.34], [-11.33, 11.5, 39.88], [-13.62, 11.68, 39.22], [-11.33, 11.51, 37.46], [-13.61, 11.68, 36.82], [-12.67, 9.6, 35.35], [-11.32, 11.52, 33.89], [-13.61, 11.69, 33.25], [-11.32, 11.63, 31.41], [-13.55, 11.6, 30.78], [-12.33, 9.45, 29.35], [-11.61, 11.14, 27.5], [-13.67, 11.76, 28.32], [-7.79, 13.16, 43.46], [-10.08, 13.33, 42.86], [-9.09, 11.29, 41.34], [-7.73, 13.21, 39.88], [-10.02, 13.38, 39.22], [-7.73, 13.21, 37.46], [-10.01, 13.39, 36.82], [-9.07, 11.31, 35.35], [-7.72, 13.22, 33.89], [-10.01, 13.39, 33.25], [-7.72, 13.15, 31.35], [-9.98, 13.44, 30.71], [-9.48, 11.54, 28.84], [-7.5, 13.34, 27.97], [-9.34, 15.16, 26.51], [-10.99, 15.43, 43.46], [2.72, 4.23, 42.86], [-12.29, 13.56, 41.34], [-10.93, 15.49, 39.88], [2.78, 4.28, 39.22], [-10.93, 15.49, 37.46], [2.79, 4.29, 36.82], [-12.27, 13.58, 35.35], [-10.92, 15.5, 33.89], [2.79, 4.29, 33.25], [-10.86, 15.5, 31.44], [2.81, 4.34, 30.81], [-12.21, 14.37, 28.94], [-11.33, 15.91, 27.42], [2.22, 4.18, 26.5]], "largest_force_eV_per_A": 0.069}, "notes_on_the_results": {"warnings": ["The joined cell has rearranged, moving an atom of O in La₂O₃ by 2.5 Å, and another search could end elsewhere."]}, "run_times": ["structure search with the learned potential PET-MAD and D3 (270 atoms): 692 s on 16 vCPUs (AMD EPYC).", "r²SCAN+rVV10 potentials and edges of a bulk crystal in our DFT code, 2 runs (4 to 5 atoms): 5 to 6 s each on 16 vCPUs (AMD EPYC).", "HSE06 band edges of a bulk crystal in our DFT code, 2 runs (4 to 5 atoms): 7 s each on 16 vCPUs (AMD EPYC).", "r²SCAN+rVV10 relaxation of a slab in our DFT code, 5 runs (120 to 270 atoms): 175 to 2,182 s each on 16 vCPUs (Intel Xeon).", "r²SCAN+rVV10 single point of a slab in our DFT code, 2 runs (270 atoms): 536 to 564 s each on 60 vCPUs (Intel Xeon).", "r²SCAN+rVV10 single point of a slab in our DFT code, 3 runs (120 to 150 atoms): 75 to 315 s each on 16 vCPUs (Intel Xeon)."]}